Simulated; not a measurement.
{"material": "P6₃/mmc Cr₂AlC(0001) on I4₁/amd TiO₂(101)", "family": "metals on semiconductors and insulators", "design": {"substrate": "TiO2 I4_1/amd", "film": "Cr2AlC", "fit": 1}, "method": "One abrupt interface between two stoichiometric slabs in vacuum, at 0 K, with the film strained to the substrate. Indices are on the axes of each space group's standard setting. Each crystal was relaxed beforehand in r²SCAN+rVV10 in VASP. The learned potential PET-MAD ranked its faces and endings, and with D3 chose the arrangement, and but for magnetic metals and some other magnets set the film's thinning and inner displacements and each slab's far face, which DFT holds as they are. r²SCAN+rVV10 in our DFT code (PAW, 480 eV, dipole correction) relaxed up to 6 Å on each side of the interface, and the same atoms of each slab alone, for up to three pairs of endings. The values are those of the pair with the highest work of separation less the cost of its two cuts, which is the potential's less what the bare slabs gain in DFT. Band edges are those of the unstrained bulk crystals in HSE06, plus any spin–orbit shift from r²SCAN in VASP, lined up by the atoms' potentials in each slab's middle, and followed to the interface along any field there.", "check_against_measurements": {"summary": "The barriers were compared with published measurements on 249 pairs, whatever face was measured and with a pair's two barriers related by its measured gap, and were 0.45 eV off for electrons and 0.53 for holes (root mean square), with the largest misses on wide gaps. Their differences between two substrates under one metal beat predicting none, though for electrons only narrowly without the gaps of over 5 eV, but those between two metals on one substrate didn't: they were 0.44 eV off against 0.38, though 70% of those measured at 0.2 eV or more had the right sign. The works were compared with those of 62 pairs, mostly from liquid drops on ceramics or glass and then raised by 28% (the median by which the solid metals' calculated surface energies exceed their liquids' measured surface tensions), and were 0.76 J/m² too high on average, most of all on nitrides, SiC and diamond, and their differences were worse than predicting none (1.04 against 0.54 J/m²). The dipole is unchecked. Where two metals' barriers were calculated to differ by 0.65 eV or more, the measured difference was typically a third of that, so a ranking of metals is the calculation's, and may not hold in real contacts. The 25 electron barriers that were calculated at 0.6 eV or less, with 1.5 eV or more for holes, were 0.5 eV too low on average. About a fifth of the library was added after this comparison: most of its magnets, ordered alloys and semimetals, every crystal of over 24 atoms, and those with Pr, Nd or a noble gas. Eleven electron barriers with those metals, seven of them Cr's, were then 0.77 eV off, or 0.43 without Cr on BN, which was 2.2 eV too low. Three more were stopped unfinished.", "properties": {"electron barrier": {"bar": "missed, with an error in a change of substrate of 0.63 eV, against a bar of 0.40 and 1.31 for predicting no change", "least_change_taken_as_resolved": "0.65 eV"}, "hole barrier": {"bar": "missed, with an error in a change of substrate of 0.80 eV, against a bar of 0.40 and 1.71 for predicting no change", "least_change_taken_as_resolved": "0.8 eV"}}, "failed": {"a barrier's change between two metals on one substrate": "an error of 0.44 eV, against a bar of 0.40 and 0.38 for predicting no change", "work of separation": "an error in a change of 1.04 J/m², against a bar of 0.45 and 0.54 for predicting no change"}}, "known_limit": "Against measurements of liquid metals on crystals with a gap, this method's works of separation did worse than predicting no change. They are those of ideal, clean faces, and can be many times the measured ones, above all on diamond, SiC and nitrides. Our DFT code often warns that a k-mesh, which is shifted off Γ, lacks the crystal's symmetry. For 107 bulk crystals with that warning, the HSE06 gaps were within 0.1 eV of VASP's. Its effect on the slabs is untested.", "warnings": ["Cr₂AlC is taken to have no magnetic order, and so has no spin here, whether or not r²SCAN would give it a moment.", "Nothing tests how far the two crystals would react in time, or whether this interface could be grown. Other faces, endings or oxygen contents can give very different values."], "caution": "Some of these results are doubtful; see the notes after them.", "substrate": {"formula": "TiO2", "space_group": "I4_1/amd", "lattice_lengths_A": [3.785, 3.785, 9.516], "face": "(101)", "cells_in_the_ending": 1, "outer_planes_before_relaxing": "O, TiO at 0.8 Å, TiO at 1.5 Å, O at 2.3 Å", "on_the_relaxed_bare_face": "each element's outermost atom lies at a depth of 0.0 Å for O and 0.8 Å for Ti", "hse06_gap_eV": 3.59, "r2scan_rvv10_gap_without_spin_orbit_coupling_eV": 2.48, "spin_orbit_coupling_included": false, "bare_ionisation_energy_eV": 8.53, "bare_electron_affinity_eV": 4.94}, "film": {"formula": "Cr2AlC", "space_group": "P6_3/mmc", "lattice_lengths_A": [2.824, 2.824, 12.603], "face": "(0001)", "cells_in_the_ending": 1, "outer_planes_before_relaxing": "Cr, C at 1.1 Å, Cr at 2.1 Å", "on_the_relaxed_bare_face": "each element's outermost atom lies at a depth of 0.0 Å for Cr, 1.0 Å for C and 4.1 Å for Al", "note": "The lattice lengths are the unstrained crystal's, and the bare levels the strained film's.", "bare_work_function_eV": 4.65}, "fit": "8 cells of Cr₂AlC(0001) on 3 of TiO₂(101), with [1-540] along [1-3-1], in 58.2 Å² and 172 atoms; the film is strained by +4.7% and +0.5% in the plane and −2.1% along its normal", "values": {"electron_barrier_eV": 0.22, "hole_barrier_eV": 3.37, "work_of_separation_J_per_m2": 2.35, "shortest_distance_across_A": 1.84, "interface_dipole_eV": -0.5}, "standard_errors": {"electron_barrier_eV": 0.2, "hole_barrier_eV": 0.2, "interface_dipole_eV": 0.2}, "definitions": {"electron_barrier_eV": "The substrate's conduction edge less the Fermi level.", "hole_barrier_eV": "The Fermi level less the substrate's valence edge.", "work_of_separation_J_per_m2": "The energy to part the interface into two relaxed slabs, with the film still strained.", "shortest_distance_across_A": "The shortest distance between an atom of the substrate and one of the film.", "interface_dipole_eV": "How far joining raises the film's levels against the substrate's, from where a common vacuum level puts them.", "standard_errors": "Rough allowances for tied endings, a field in a slab, charge in r²SCAN's bands or a semimetal's gap on the k-mesh. They aren't statistical, and leave out the method's own error."}, "search": ["the learned potential PET-MAD, with D3's dispersion, relaxed 32 placings of 2 pairs of endings, and has a work of separation of 2.27 J/m² for this one", "TiO₂ ends, before relaxing and in one cell of its face, in O, TiO at 0.8 Å, TiO at 1.5 Å, O at 2.3 Å", "Cr₂AlC ends, before relaxing and in one cell of its face, in Cr, C at 1.1 Å, Cr at 2.1 Å"], "other_endings": ["in the same DFT with Cr₂AlC ending in Al, Cr at 2.1 Å, which ranks 0.35 J/m² behind: electron barrier 0.08 eV, hole barrier 3.52 eV, dipole −0.47 eV and work of separation 1.95 J/m², with a bare work function of 4.55 eV for Cr₂AlC and Al–O nearest across (its joined cell's furthest atom, of O, moved 0.64 Å; less sure, for charge in r²SCAN's own bands)"], "bonding": "shortest distance across 1.84 Å (Cr–O, the film's atom first); contacts within 1.17 times their covalent radii and 0.7 Å of both atoms' shortest: Cr–O 12.0 per nm² at 1.84–2.15 Å, Cr–Ti 5.2 per nm² at 2.37–2.75 Å", "structure": {"cell_A": [[-5.678, -5.121, 0.0], [5.678, -5.121, 0.0], [0.0, 0.0, 46.08]], "symbols": "O Ti O O Ti O O Ti O O Ti O O Ti O O Ti O O Ti O O Ti O O Ti O O Ti O O Ti O O Ti O O Ti O O Ti O O Ti O O Ti O O Ti O O Ti O O Ti O O Ti O O Ti O O Ti O O Ti O O Ti O O Ti O O Ti O O Ti O O Ti O O Ti O O Ti O O Ti O O Ti O O Ti O O Ti O O Ti O O Ti O Al Cr C Cr Al Cr C Cr Al Cr C Cr Al Cr C Cr Al Cr C Cr Al Cr C Cr Al Cr C Cr Al Cr C Cr Al Cr C Cr Al Cr C Cr Al Cr C Cr Al Cr C Cr Al Cr C Cr Al Cr C Cr Al Cr C Cr Al Cr C Cr", "substrate_atoms": 108, "positions_from_the_learned_potential_A": [[-1.9, -4.17, 7.06], [-1.9, -2.56, 7.91], [-0.0, -2.06, 7.69], [3.78, -5.73, 8.46], [-0.01, -0.23, 8.48], [-1.89, -3.5, 9.42], [-0.0, -0.62, 10.52], [-1.89, -3.98, 11.31], [0.0, -3.58, 11.44], [-1.89, -2.1, 12.0], [-0.0, -1.74, 12.14], [-1.89, -5.01, 12.88], [-0.0, -2.07, 14.05], [-0.0, -0.22, 14.78], [-0.0, -4.98, 14.93], [-1.89, -3.5, 15.51], [-0.0, -3.13, 15.66], [-0.0, -1.29, 16.39], [-0.0, -3.47, 17.56], [-0.0, -1.62, 18.3], [3.79, -6.38, 18.44], [-1.89, -4.9, 19.03], [-0.0, -4.53, 19.18], [-0.0, -2.69, 19.91], [-0.0, -4.87, 21.08], [-0.0, -3.02, 21.81], [-1.89, -2.67, 21.98], [0.0, -1.18, 22.54], [3.79, -5.93, 22.65], [0.02, -4.1, 23.42], [3.83, -6.29, 24.59], [0.0, -4.42, 25.3], [-1.92, -4.05, 25.37], [-0.14, -2.73, 26.56], [-1.97, -2.21, 26.19], [3.6, -5.51, 26.85], [1.89, -4.17, 7.06], [1.89, -2.56, 7.91], [-1.89, -7.18, 7.69], [-3.79, -5.73, 8.46], [-1.9, -5.35, 8.48], [1.89, -3.5, 9.42], [-1.89, -5.74, 10.52], [1.9, -3.98, 11.31], [3.79, -3.58, 11.44], [1.89, -2.1, 12.0], [-1.89, -6.86, 12.14], [1.89, -5.01, 12.88], [-1.89, -7.19, 14.05], [-1.89, -5.34, 14.78], [3.79, -4.98, 14.93], [1.89, -3.5, 15.51], [-1.89, -8.26, 15.66], [-1.89, -6.41, 16.39], [3.79, -3.47, 17.56], [-1.89, -6.74, 18.3], [-3.79, -6.38, 18.44], [1.89, -4.9, 19.03], [3.79, -4.53, 19.18], [-1.89, -7.81, 19.91], [3.79, -4.87, 21.08], [-1.89, -8.14, 21.81], [1.89, -2.66, 21.98], [-1.9, -6.3, 22.54], [-3.79, -5.93, 22.68], [3.76, -4.1, 23.42], [-3.79, -6.29, 24.66], [3.79, -4.42, 25.3], [1.89, -3.9, 25.42], [-1.75, -7.85, 26.56], [1.89, -2.3, 26.54], [-3.79, -5.52, 27.09], [-0.0, -9.29, 7.06], [-0.0, -7.68, 7.91], [1.89, -7.18, 7.69], [-0.0, -5.73, 8.46], [1.88, -5.35, 8.48], [-0.0, -8.62, 9.42], [1.89, -5.74, 10.52], [0.0, -9.1, 11.31], [-3.79, -3.58, 11.44], [-0.0, -7.22, 12.0], [1.89, -6.86, 12.14], [-0.0, -10.13, 12.88], [1.89, -7.19, 14.05], [1.89, -5.34, 14.78], [-3.79, -4.98, 14.93], [-0.0, -8.62, 15.51], [1.89, -8.26, 15.66], [1.89, -6.41, 16.39], [-3.79, -3.47, 17.56], [1.89, -6.74, 18.3], [-0.0, -6.38, 18.44], [-0.0, -10.02, 19.03], [-3.79, -4.53, 19.18], [1.89, -7.81, 19.91], [-3.79, -4.87, 21.08], [1.89, -8.14, 21.81], [-0.0, -7.79, 21.98], [1.89, -6.3, 22.55], [-0.0, -5.93, 22.65], [-3.79, -4.1, 23.43], [-0.03, -6.28, 24.59], [-3.78, -4.58, 25.27], [0.02, -9.17, 25.37], [1.89, -7.91, 26.55], [0.07, -7.33, 26.18], [0.17, -5.51, 26.86], [-0.95, -4.72, 39.02], [0.47, -5.57, 36.89], [-0.95, -6.43, 35.86], [-0.95, -4.73, 34.81], [0.44, -5.62, 32.73], [-1.0, -4.7, 30.63], [-0.99, -6.42, 29.62], [0.42, -5.56, 28.66], [-2.37, -2.16, 39.02], [-0.95, -3.01, 36.89], [-2.37, -3.87, 35.86], [-2.37, -2.17, 34.81], [-0.99, -3.06, 32.75], [-2.36, -2.2, 30.6], [-2.34, -3.84, 29.49], [-0.77, -2.93, 28.56], [1.89, -4.72, 39.02], [3.31, -5.57, 36.89], [1.89, -6.43, 35.86], [1.89, -4.73, 34.81], [3.34, -5.63, 32.73], [1.89, -4.81, 30.73], [1.89, -6.44, 29.56], [3.36, -5.56, 28.66], [0.47, -2.16, 39.02], [1.89, -3.01, 36.89], [0.47, -3.87, 35.86], [0.47, -2.17, 34.81], [1.89, -3.07, 32.77], [0.4, -2.17, 30.79], [0.48, -3.9, 29.73], [1.89, -2.94, 28.9], [4.73, -4.72, 39.02], [0.47, -0.45, 36.89], [-0.95, -1.31, 35.86], [4.73, -4.73, 34.81], [-5.2, -5.55, 32.74], [4.78, -4.71, 30.63], [-0.91, -1.3, 29.61], [-5.03, -5.65, 28.67], [-2.37, -7.28, 39.02], [-0.95, -8.13, 36.89], [3.31, -3.87, 35.86], [-2.37, -7.29, 34.81], [-0.91, -8.18, 32.75], [-2.3, -7.29, 30.79], [3.3, -3.9, 29.74], [-1.13, -8.05, 28.56], [-3.79, -4.72, 39.02], [-2.37, -5.57, 36.89], [-3.79, -6.43, 35.86], [-3.79, -4.73, 34.81], [-2.37, -5.55, 32.74], [-3.78, -4.61, 30.64], [-3.79, -6.41, 29.9], [-2.54, -5.65, 28.67], [0.47, -7.28, 39.02], [1.89, -8.13, 36.89], [0.47, -8.99, 35.86], [0.47, -7.29, 34.81], [1.89, -8.12, 32.71], [0.47, -7.32, 30.6], [0.44, -8.96, 29.49], [1.89, -8.09, 28.52]], "relaxed_positions_A": [[-1.9, -4.17, 7.06], [-1.9, -2.56, 7.91], [-0.0, -2.06, 7.69], [3.78, -5.73, 8.46], [-0.01, -0.23, 8.48], [-1.89, -3.5, 9.42], [-0.0, -0.62, 10.52], [-1.89, -3.98, 11.31], [0.0, -3.58, 11.44], [-1.89, -2.1, 12.0], [0.0, -1.74, 12.14], [-1.89, -5.01, 12.88], [0.0, -2.07, 14.05], [0.0, -0.22, 14.78], [0.0, -4.98, 14.93], [-1.89, -3.5, 15.51], [0.0, -3.13, 15.66], [0.0, -1.29, 16.39], [0.0, -3.47, 17.56], [0.0, -1.62, 18.3], [3.79, -6.38, 18.44], [-1.89, -4.9, 19.03], [0.0, -4.53, 19.18], [0.0, -2.69, 19.91], [0.0, -4.87, 21.08], [0.0, -3.02, 21.81], [-1.89, -2.65, 21.97], [-0.0, -1.18, 22.55], [3.79, -5.94, 22.66], [0.02, -4.09, 23.43], [3.81, -6.28, 24.6], [0.01, -4.44, 25.3], [-1.91, -4.06, 25.42], [-0.14, -2.73, 26.59], [-1.96, -2.22, 26.21], [3.59, -5.52, 26.86], [1.89, -4.17, 7.06], [1.89, -2.56, 7.91], [-1.89, -7.18, 7.69], [-3.79, -5.73, 8.46], [-1.9, -5.35, 8.48], [1.89, -3.5, 9.42], [-1.89, -5.74, 10.52], [1.9, -3.98, 11.31], [3.79, -3.58, 11.44], [1.89, -2.1, 12.0], [-1.89, -6.86, 12.14], [1.89, -5.01, 12.88], [-1.89, -7.19, 14.05], [-1.89, -5.34, 14.78], [3.79, -4.98, 14.93], [1.89, -3.5, 15.51], [-1.89, -8.26, 15.66], [-1.89, -6.41, 16.39], [3.79, -3.47, 17.56], [-1.89, -6.74, 18.3], [-3.79, -6.38, 18.44], [1.89, -4.9, 19.03], [3.79, -4.53, 19.18], [-1.89, -7.81, 19.91], [3.79, -4.87, 21.08], [-1.89, -8.14, 21.81], [1.89, -2.65, 21.96], [-1.89, -6.3, 22.55], [-3.79, -5.95, 22.69], [3.76, -4.09, 23.43], [-3.78, -6.28, 24.63], [3.77, -4.44, 25.3], [1.89, -3.92, 25.46], [-1.75, -7.85, 26.59], [1.89, -2.32, 26.63], [-3.79, -5.53, 27.08], [-0.0, -9.29, 7.06], [-0.0, -7.68, 7.91], [1.89, -7.18, 7.69], [-0.0, -5.73, 8.46], [1.88, -5.35, 8.48], [-0.0, -8.62, 9.42], [1.89, -5.74, 10.52], [0.0, -9.1, 11.31], [-3.79, -3.58, 11.44], [0.0, -7.22, 12.0], [1.89, -6.86, 12.14], [0.0, -10.13, 12.88], [1.89, -7.19, 14.05], [1.89, -5.34, 14.78], [-3.79, -4.98, 14.93], [0.0, -8.62, 15.51], [1.89, -8.26, 15.66], [1.89, -6.41, 16.39], [-3.79, -3.47, 17.56], [1.89, -6.74, 18.3], [0.0, -6.38, 18.44], [0.0, -10.02, 19.03], [-3.79, -4.53, 19.18], [1.89, -7.81, 19.91], [-3.79, -4.87, 21.08], [1.89, -8.14, 21.81], [-0.0, -7.77, 21.97], [1.89, -6.3, 22.56], [-0.0, -5.94, 22.66], [-3.79, -4.07, 23.43], [-0.02, -6.28, 24.6], [-3.79, -4.59, 25.26], [0.02, -9.18, 25.42], [1.89, -7.89, 26.55], [0.06, -7.34, 26.21], [0.19, -5.52, 26.86], [-0.95, -4.69, 39.05], [0.47, -5.54, 36.91], [-0.95, -6.4, 35.89], [-0.95, -4.7, 34.83], [0.44, -5.6, 32.77], [-0.99, -4.69, 30.68], [-0.99, -6.39, 29.61], [0.44, -5.54, 28.68], [-2.37, -2.12, 39.05], [-0.95, -2.98, 36.91], [-2.37, -3.84, 35.89], [-2.36, -2.14, 34.83], [-0.98, -3.04, 32.79], [-2.35, -2.15, 30.66], [-2.35, -3.81, 29.56], [-0.83, -2.95, 28.61], [1.89, -4.69, 39.05], [3.31, -5.54, 36.91], [1.89, -6.4, 35.89], [1.89, -4.7, 34.83], [3.34, -5.6, 32.77], [1.89, -4.77, 30.75], [1.89, -6.42, 29.59], [3.35, -5.54, 28.68], [0.47, -2.12, 39.05], [1.89, -2.98, 36.91], [0.47, -3.84, 35.89], [0.47, -2.14, 34.83], [1.89, -3.05, 32.79], [0.41, -2.14, 30.8], [0.46, -3.88, 29.74], [1.89, -2.95, 28.92], [4.73, -4.69, 39.05], [0.47, -0.42, 36.91], [-0.95, -1.28, 35.89], [4.73, -4.7, 34.83], [-5.2, -5.54, 32.79], [4.78, -4.69, 30.68], [-0.9, -1.27, 29.61], [-5.04, -5.58, 28.71], [-2.37, -7.25, 39.05], [-0.95, -8.1, 36.91], [3.31, -3.84, 35.89], [-2.36, -7.26, 34.83], [-0.91, -8.16, 32.79], [-2.3, -7.26, 30.8], [3.32, -3.88, 29.74], [-1.06, -8.07, 28.61], [-3.79, -4.69, 39.05], [-2.37, -5.54, 36.91], [-3.79, -6.4, 35.89], [-3.78, -4.7, 34.83], [-2.37, -5.55, 32.79], [-3.78, -4.58, 30.7], [-3.78, -6.39, 29.88], [-2.53, -5.58, 28.71], [0.47, -7.25, 39.05], [1.89, -8.1, 36.91], [0.47, -8.96, 35.89], [0.47, -7.26, 34.83], [1.89, -8.1, 32.77], [0.46, -7.27, 30.66], [0.45, -8.93, 29.56], [1.89, -8.06, 28.57]], "largest_force_eV_per_A": 0.029}, "notes_on_the_results": {"warnings": ["The Fermi level has reached r²SCAN's own conduction band, whose carriers hold it back, so the barriers are less sure. The edges are read just behind the relaxed atoms."]}, "run_times": ["structure search with the learned potential PET-MAD and D3 (172 atoms): 469 s on 16 vCPUs (AMD EPYC).", "r²SCAN+rVV10 potentials and edges of a bulk crystal in our DFT code (6 atoms): 7 s on 16 vCPUs (Intel Xeon).", "HSE06 band edges of a bulk crystal in our DFT code (6 atoms): 8 s on 16 vCPUs (AMD EPYC).", "r²SCAN+rVV10 relaxation of a slab in our DFT code, 5 runs (64 to 172 atoms): 41 to 463 s each on 16 vCPUs (AMD EPYC, Intel Xeon).", "r²SCAN+rVV10 single point of a slab in our DFT code, 5 runs (64 to 172 atoms): 20 to 274 s each on 16 vCPUs (AMD EPYC)."]}